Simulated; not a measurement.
{"series": "Reactions of CH3CH2SH, by its H–SCH2CH3, at models of a dielectric's sites", "what_changes": "the site", "about": "These values are gathered from the members' own records, and the series may have further members that aren't given here. A pair of members is compared in the methods that have both. The methods disagree on it if two put it in opposite orders, each by more than any stated margin, and it's otherwise too close to tell if one is within that margin. Signs are counted likewise. A percentage is null where the mean size is within the margin. Agreement between methods doesn't show that they're right.", "quantities": [{"quantity": "the reaction's enthalpy at 298 K, in kJ/mol", "methods_and_checks": ["Single points in def2-TZVPD in PySCF, on ωB97X-D3(BJ) structures (or in a few cases ωB97X-V's) that the learned potential OrbMol-v2 proposed, with harmonic thermal terms. Each is one reaction of free molecules in the gas, which was listed by rule, and the pair may react faster in another way. Against measurements on small molecules, ωB97M-V missed three of our five marks. Its reaction enthalpies are off by 7 kJ/mol on average (8%) in 27 cases with no transition metal, which passed, and by 20 (24%) in 14 with one, which missed. Its 16 rates of abstraction are off threefold on average, which passed. Its 12 other rates are off twentyfold, and their changes between like cases by 106%, which missed. The worst are its only two of transition metals: Ti(NMe2)4 with NH3 is ten million times too slow, for no known reason, and Fe(CO)4 with H2, which changes spin, 20,000 times too fast. Its 20 activation energies are off by 7 kJ/mol (42%), which missed. In that order CCSD(T), which lacks that Ti case, is off by 6%, 16%, elevenfold, eightfold and 21%. Four more cases have no calculated rate. Nearly all the rates are of silanes and germanes, and none is of Mo, W, Ru, Rh or Ir, nor of an exchange between centres, a silylation, an addition to an oxo or a transfer of O. The second reactant is a small molecule that stands for one site of a surface, and its other groups only cap the bonds that would go on into the solid. It's free in the gas, so it lacks the solid's stiffness, crowding and neighbouring sites, and a cap that bends round and binds can set a value or a trend. Each molecule is taken as a monomer, though some dimerise, as many of Al's do. No site's model was checked against a measurement on a surface. So a small difference between two sites may be chance."], "members": [{"member": "a carbosilane ring of two Si (a low-k SiOCH, as cyclo[CH2SiH2CH2SiH2]), at its Si–C: CH3CH2SH + cyclo[CH2SiH2CH2SiH2] → CH3CH2SSiH2CH2SiH2CH3", "ωB97M-V": -136.2, "PW6B95-D3(BJ)": -135.1, "PBE0-D3(BJ)": -139.8, "r²SCAN-D4": -139.2}, {"member": "a chloride (silica, as SiCl(OSiH3)3), at its Si–Cl: CH3CH2SH + SiCl(OSiH3)3 → HCl + Si(OSiH3)3(SCH2CH3)", "ωB97M-V": 39.4, "PW6B95-D3(BJ)": 36.6, "PBE0-D3(BJ)": 34.7, "r²SCAN-D4": 39.1}, {"member": "a fluoride (silica, as SiF(OSiH3)3), at its Si–F: CH3CH2SH + SiF(OSiH3)3 → HF + Si(OSiH3)3(SCH2CH3)", "ωB97M-V": 92.0, "PW6B95-D3(BJ)": 89.9, "PBE0-D3(BJ)": 81.1, "r²SCAN-D4": 93.4}, {"member": "a hydride (silica, as SiH(OSiH3)3), at its Si–H: CH3CH2SH + SiH(OSiH3)3 → H2 + Si(OSiH3)3(SCH2CH3)", "ωB97M-V": -53.6, "PW6B95-D3(BJ)": -54.9, "PBE0-D3(BJ)": -56.7, "r²SCAN-D4": -61.1}, {"member": "a hydride on nitride (silicon nitride, as SiH(NH2)3), at its Si–H: CH3CH2SH + SiH(NH2)3 → H2 + Si(NH2)3(SCH2CH3)", "ωB97M-V": -55.0, "PW6B95-D3(BJ)": -57.0, "PBE0-D3(BJ)": -57.4, "r²SCAN-D4": -61.7}, {"member": "a lone silanol (silica, as Si(OH)(OSiH3)3), at its Si–OH: CH3CH2SH + Si(OH)(OSiH3)3 → H2O + Si(OSiH3)3(SCH2CH3)", "ωB97M-V": 53.1, "PW6B95-D3(BJ)": 48.8, "PBE0-D3(BJ)": 43.0, "r²SCAN-D4": 52.8}, {"member": "a methoxy group (silica, as Si(OCH3)(OSiH3)3), at its C–OSi(OSiH3)3: CH3CH2SH + Si(OCH3)(OSiH3)3 → Si(OH)(OSiH3)3 + CH3CH2SCH3", "ωB97M-V": -43.6, "PW6B95-D3(BJ)": -42.2, "PBE0-D3(BJ)": -45.7, "r²SCAN-D4": -44.7}, {"member": "a methoxy group (silica, as Si(OCH3)(OSiH3)3), at its Si–OCH3: CH3CH2SH + Si(OCH3)(OSiH3)3 → CH3OH + Si(OSiH3)3(SCH2CH3)", "ωB97M-V": 58.8, "PW6B95-D3(BJ)": 53.4, "PBE0-D3(BJ)": 47.8, "r²SCAN-D4": 57.5}, {"member": "a methyl (a low-k SiOCH, as Si(CH3)(OSiH3)3), at its Si–CH3: CH3CH2SH + Si(CH3)(OSiH3)3 → CH4 + Si(OSiH3)3(SCH2CH3)", "ωB97M-V": -51.6, "PW6B95-D3(BJ)": -56.2, "PBE0-D3(BJ)": -55.7, "r²SCAN-D4": -57.0}, {"member": "a silanone, which is an Si=O (silica, as Si(O)(OSiH3)2), at its Si–O: CH3CH2SH + Si(O)(OSiH3)2 → Si(OH)(OSiH3)2(SCH2CH3)", "ωB97M-V": -245.2, "PW6B95-D3(BJ)": -244.8, "PBE0-D3(BJ)": -255.0, "r²SCAN-D4": -244.8}, {"member": "a silazane ring of two Si (silicon nitride, as cyclo[NHSiH2NHSiH2]), at its Si–N: CH3CH2SH + cyclo[NHSiH2NHSiH2] → CH3CH2SSiH2NHSiH2NH2", "note": "Its own record has doubts.", "ωB97M-V": -90.8, "PW6B95-D3(BJ)": -87.2, "PBE0-D3(BJ)": -98.5, "r²SCAN-D4": -96.0}, {"member": "a siloxane ring of four Si (silica, as cyclo[OSiH2OSiH2OSiH2OSiH2]), at its Si–O: CH3CH2SH + cyclo[OSiH2OSiH2OSiH2OSiH2] → CH3CH2SSiH2OSiH2OSiH2OSiH2OH", "ωB97M-V": 39.5, "PW6B95-D3(BJ)": 36.5, "PBE0-D3(BJ)": 25.8, "r²SCAN-D4": 34.4}, {"member": "a siloxane ring of three Si (silica, as cyclo[OSiH2OSiH2OSiH2]), at its Si–O: CH3CH2SH + cyclo[OSiH2OSiH2OSiH2] → CH3CH2SSiH2OSiH2OSiH2OH", "ωB97M-V": 23.5, "PW6B95-D3(BJ)": 21.7, "PBE0-D3(BJ)": 8.9, "r²SCAN-D4": 17.1}, {"member": "a siloxane ring of two Si (silica, as cyclo[OSiH2OSiH2]), at its Si–O: CH3CH2SH + cyclo[OSiH2OSiH2] → CH3CH2SSiH2OSiH2OH", "ωB97M-V": -82.0, "PW6B95-D3(BJ)": -80.9, "PBE0-D3(BJ)": -92.9, "r²SCAN-D4": -87.5}, {"member": "an amino group (silicon nitride, as Si(NH2)4), at its Si–NH2: CH3CH2SH + Si(NH2)4 → NH3 + Si(NH2)3(SCH2CH3)", "note": "Its own record has doubts.", "ωB97M-V": 9.4, "PW6B95-D3(BJ)": 4.5, "PBE0-D3(BJ)": 1.7, "r²SCAN-D4": 5.7}, {"member": "an amino group on oxide (silicon oxynitride, as Si(NH2)(OSiH3)3), at its Si–NH2: CH3CH2SH + Si(NH2)(OSiH3)3 → NH3 + Si(OSiH3)3(SCH2CH3)", "ωB97M-V": 10.6, "PW6B95-D3(BJ)": 5.3, "PBE0-D3(BJ)": 3.1, "r²SCAN-D4": 7.3}, {"member": "an oxygen vacancy, which is an Si–Si bond (silica, as Si(OH)3(Si(OH)3)), at its Si–Si(OH)3: CH3CH2SH + Si(OH)3(Si(OH)3) → SiH(OH)3 + Si(OH)3(SCH2CH3)", "ωB97M-V": -83.6, "PW6B95-D3(BJ)": -79.0, "PBE0-D3(BJ)": -74.6, "r²SCAN-D4": -81.3}], "agreement": {"margin": 4.0, "all methods": {"on_each_member's_sign": {"agree": 15, "disagree": 0, "too_close_to_tell": 2}, "on_each_pair's_order": {"agree": 130, "disagree": 0, "too_close_to_tell": 6}}, "PW6B95-D3(BJ) against ωB97M-V": {"on_each_member's_sign": {"agree": 17, "disagree": 0}, "on_each_pair's_order": {"agree": 130, "disagree": 0, "too_close_to_tell": 6}, "mean_difference": -1.49, "mean_absolute_difference_as_percent_of_the_mean_size": 4.3, "mean_absolute_difference_in_changes_between_members_as_percent_of_their_mean_size": 3.8}, "PBE0-D3(BJ) against ωB97M-V": {"on_each_member's_sign": {"agree": 15, "disagree": 0, "too_close_to_tell": 2}, "on_each_pair's_order": {"agree": 130, "disagree": 0, "too_close_to_tell": 6}, "mean_difference": -6.76, "mean_absolute_difference_as_percent_of_the_mean_size": 11.4, "mean_absolute_difference_in_changes_between_members_as_percent_of_their_mean_size": 6.5}, "r²SCAN-D4 against ωB97M-V": {"on_each_member's_sign": {"agree": 17, "disagree": 0}, "on_each_pair's_order": {"agree": 130, "disagree": 0, "too_close_to_tell": 6}, "mean_difference": -2.98, "mean_absolute_difference_as_percent_of_the_mean_size": 5.0, "mean_absolute_difference_in_changes_between_members_as_percent_of_their_mean_size": 3.8}}}, {"quantity": "the enthalpy of the fastest path's highest saddle over the free reactants at 298 K, in kJ/mol", "methods_and_checks": ["Single points in def2-TZVPD in PySCF, on ωB97X-D3(BJ) structures (or in a few cases ωB97X-V's) that the learned potential OrbMol-v2 proposed, with harmonic thermal terms. Each is one reaction of free molecules in the gas, which was listed by rule, and the pair may react faster in another way. Against measurements on small molecules, ωB97M-V missed three of our five marks. Its reaction enthalpies are off by 7 kJ/mol on average (8%) in 27 cases with no transition metal, which passed, and by 20 (24%) in 14 with one, which missed. Its 16 rates of abstraction are off threefold on average, which passed. Its 12 other rates are off twentyfold, and their changes between like cases by 106%, which missed. The worst are its only two of transition metals: Ti(NMe2)4 with NH3 is ten million times too slow, for no known reason, and Fe(CO)4 with H2, which changes spin, 20,000 times too fast. Its 20 activation energies are off by 7 kJ/mol (42%), which missed. In that order CCSD(T), which lacks that Ti case, is off by 6%, 16%, elevenfold, eightfold and 21%. Four more cases have no calculated rate. Nearly all the rates are of silanes and germanes, and none is of Mo, W, Ru, Rh or Ir, nor of an exchange between centres, a silylation, an addition to an oxo or a transfer of O. The second reactant is a small molecule that stands for one site of a surface, and its other groups only cap the bonds that would go on into the solid. It's free in the gas, so it lacks the solid's stiffness, crowding and neighbouring sites, and a cap that bends round and binds can set a value or a trend. Each molecule is taken as a monomer, though some dimerise, as many of Al's do. No site's model was checked against a measurement on a surface. So a small difference between two sites may be chance."], "members": [{"member": "a carbosilane ring of two Si (a low-k SiOCH, as cyclo[CH2SiH2CH2SiH2]), at its Si–C: CH3CH2SH + cyclo[CH2SiH2CH2SiH2] → CH3CH2SSiH2CH2SiH2CH3", "ωB97M-V": 168.2, "PW6B95-D3(BJ)": 158.6, "PBE0-D3(BJ)": 144.5, "r²SCAN-D4": 143.0}, {"member": "a chloride (silica, as SiCl(OSiH3)3), at its Si–Cl: CH3CH2SH + SiCl(OSiH3)3 → HCl + Si(OSiH3)3(SCH2CH3)", "ωB97M-V": 101.1, "PW6B95-D3(BJ)": 92.3, "PBE0-D3(BJ)": 88.3, "r²SCAN-D4": 92.5}, {"member": "a fluoride (silica, as SiF(OSiH3)3), at its Si–F: CH3CH2SH + SiF(OSiH3)3 → HF + Si(OSiH3)3(SCH2CH3)", "ωB97M-V": 154.4, "PW6B95-D3(BJ)": 149.3, "PBE0-D3(BJ)": 142.8, "r²SCAN-D4": 140.6}, {"member": "a hydride (silica, as SiH(OSiH3)3), at its Si–H: CH3CH2SH + SiH(OSiH3)3 → H2 + Si(OSiH3)3(SCH2CH3)", "ωB97M-V": 186.7, "PW6B95-D3(BJ)": 175.0, "PBE0-D3(BJ)": 163.2, "r²SCAN-D4": 160.8}, {"member": "a hydride on nitride (silicon nitride, as SiH(NH2)3), at its Si–H: CH3CH2SH + SiH(NH2)3 → H2 + Si(NH2)3(SCH2CH3)", "ωB97M-V": 154.2, "PW6B95-D3(BJ)": 143.9, "PBE0-D3(BJ)": 132.6, "r²SCAN-D4": 126.5}, {"member": "a lone silanol (silica, as Si(OH)(OSiH3)3), at its Si–OH: CH3CH2SH + Si(OH)(OSiH3)3 → H2O + Si(OSiH3)3(SCH2CH3)", "ωB97M-V": 136.0, "PW6B95-D3(BJ)": 131.0, "PBE0-D3(BJ)": 120.2, "r²SCAN-D4": 123.9}, {"member": "a methoxy group (silica, as Si(OCH3)(OSiH3)3), at its C–OSi(OSiH3)3: CH3CH2SH + Si(OCH3)(OSiH3)3 → Si(OH)(OSiH3)3 + CH3CH2SCH3", "ωB97M-V": 282.2, "PW6B95-D3(BJ)": 266.7, "PBE0-D3(BJ)": 263.2, "r²SCAN-D4": 242.8}, {"member": "a methoxy group (silica, as Si(OCH3)(OSiH3)3), at its Si–OCH3: CH3CH2SH + Si(OCH3)(OSiH3)3 → CH3OH + Si(OSiH3)3(SCH2CH3)", "ωB97M-V": 120.1, "PW6B95-D3(BJ)": 114.1, "PBE0-D3(BJ)": 104.4, "r²SCAN-D4": 106.7}, {"member": "a methyl (a low-k SiOCH, as Si(CH3)(OSiH3)3), at its Si–CH3: CH3CH2SH + Si(CH3)(OSiH3)3 → CH4 + Si(OSiH3)3(SCH2CH3)", "ωB97M-V": 226.7, "PW6B95-D3(BJ)": 216.7, "PBE0-D3(BJ)": 204.2, "r²SCAN-D4": 201.8}, {"member": "a silanone, which is an Si=O (silica, as Si(O)(OSiH3)2), at its Si–O: CH3CH2SH + Si(O)(OSiH3)2 → Si(OH)(OSiH3)2(SCH2CH3)", "note": "Its path has no saddle, so no barrier was found beyond the reaction's own enthalpy."}, {"member": "a silazane ring of two Si (silicon nitride, as cyclo[NHSiH2NHSiH2]), at its Si–N: CH3CH2SH + cyclo[NHSiH2NHSiH2] → CH3CH2SSiH2NHSiH2NH2", "note": "Its own record has doubts.", "ωB97M-V": 93.1, "PW6B95-D3(BJ)": 84.7, "PBE0-D3(BJ)": 68.2, "r²SCAN-D4": 67.0}, {"member": "a siloxane ring of four Si (silica, as cyclo[OSiH2OSiH2OSiH2OSiH2]), at its Si–O: CH3CH2SH + cyclo[OSiH2OSiH2OSiH2OSiH2] → CH3CH2SSiH2OSiH2OSiH2OSiH2OH", "ωB97M-V": 127.5, "PW6B95-D3(BJ)": 121.1, "PBE0-D3(BJ)": 109.3, "r²SCAN-D4": 114.6}, {"member": "a siloxane ring of three Si (silica, as cyclo[OSiH2OSiH2OSiH2]), at its Si–O: CH3CH2SH + cyclo[OSiH2OSiH2OSiH2] → CH3CH2SSiH2OSiH2OSiH2OH", "ωB97M-V": 130.7, "PW6B95-D3(BJ)": 125.5, "PBE0-D3(BJ)": 112.3, "r²SCAN-D4": 117.0}, {"member": "a siloxane ring of two Si (silica, as cyclo[OSiH2OSiH2]), at its Si–O: CH3CH2SH + cyclo[OSiH2OSiH2] → CH3CH2SSiH2OSiH2OH", "ωB97M-V": 81.8, "PW6B95-D3(BJ)": 75.8, "PBE0-D3(BJ)": 62.3, "r²SCAN-D4": 64.9}, {"member": "an amino group (silicon nitride, as Si(NH2)4), at its Si–NH2: CH3CH2SH + Si(NH2)4 → NH3 + Si(NH2)3(SCH2CH3)", "note": "Its own record has doubts.", "ωB97M-V": 79.3, "PW6B95-D3(BJ)": 76.4, "PBE0-D3(BJ)": 66.1, "r²SCAN-D4": 70.7}, {"member": "an amino group on oxide (silicon oxynitride, as Si(NH2)(OSiH3)3), at its Si–NH2: CH3CH2SH + Si(NH2)(OSiH3)3 → NH3 + Si(OSiH3)3(SCH2CH3)", "ωB97M-V": 97.3, "PW6B95-D3(BJ)": 90.7, "PBE0-D3(BJ)": 85.5, "r²SCAN-D4": 91.0}, {"member": "an oxygen vacancy, which is an Si–Si bond (silica, as Si(OH)3(Si(OH)3)), at its Si–Si(OH)3: CH3CH2SH + Si(OH)3(Si(OH)3) → SiH(OH)3 + Si(OH)3(SCH2CH3)", "ωB97M-V": 162.6, "PW6B95-D3(BJ)": 158.6, "PBE0-D3(BJ)": 154.4, "r²SCAN-D4": 156.2}], "agreement": {"margin": 4.0, "all methods": {"on_each_member's_sign": {"agree": 16, "disagree": 0}, "on_each_pair's_order": {"agree": 111, "disagree": 1, "too_close_to_tell": 8}}, "PW6B95-D3(BJ) against ωB97M-V": {"on_each_member's_sign": {"agree": 16, "disagree": 0}, "on_each_pair's_order": {"agree": 115, "disagree": 0, "too_close_to_tell": 5}, "mean_difference": -7.59, "mean_absolute_difference_as_percent_of_the_mean_size": 5.3, "mean_absolute_difference_in_changes_between_members_as_percent_of_their_mean_size": 6.1}, "PBE0-D3(BJ) against ωB97M-V": {"on_each_member's_sign": {"agree": 16, "disagree": 0}, "on_each_pair's_order": {"agree": 113, "disagree": 1, "too_close_to_tell": 6}, "mean_difference": -17.5, "mean_absolute_difference_as_percent_of_the_mean_size": 12.2, "mean_absolute_difference_in_changes_between_members_as_percent_of_their_mean_size": 9.8}, "r²SCAN-D4 against ωB97M-V": {"on_each_member's_sign": {"agree": 16, "disagree": 0}, "on_each_pair's_order": {"agree": 111, "disagree": 1, "too_close_to_tell": 8}, "mean_difference": -17.6, "mean_absolute_difference_as_percent_of_the_mean_size": 12.2, "mean_absolute_difference_in_changes_between_members_as_percent_of_their_mean_size": 17.6}}}]}